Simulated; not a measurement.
{"property": "local vibrational modes of a defect", "host": "Hf₀.₅Zr₀.₅O₂ in hafnia's polar orthorhombic form, with Hf and Zr in alternate (001) planes", "formula": "HfZrO4", "defect": "C on a site of O paired with Si on a site of Hf", "symbol": "C_O–Si_Hf", "charge": "+4", "space_group_of_the_host": "Pc", "series": ["Local modes of C on a site of O paired with another defect, in Hf₀.₅Zr₀.₅O₂ in hafnia's polar orthorhombic form, with Hf and Zr in alternate (001) planes", "Local modes of C_O–Si_Hf in Hf₀.₅Zr₀.₅O₂ in hafnia's polar orthorhombic form, with Hf and Zr in alternate (001) planes, by charge", "Local modes of C_O–Si_Hf(+4) across hosts"], "method": "Every value is calculated by DFT, and not measured, in the plane-wave PAW program VASP 6.6.1, and is in the meta-GGA r²SCAN unless it's under another method's name. The cell has 96 sites, on the lattice of r²SCAN in our DFT code, with one mean-value k-point, a cutoff of 500 eV and the PAW files C_GW_new, Hf_sv_GW, O_GW_new, Si and Zr_sv_GW. Its charge has a uniform background, and its forces no correction for that. Each run began with a rough one in PBEsol, from neutral atoms, whose mismatch in charge can set off a BRMIX warning there. The form and spin that it starts from were the lowest at this charge in HSE06, in a search of many sites, shapes and spins in our DFT code, on an earlier build, in which this charge is stable for some Fermi levels. That leaves out states whose carrier spreads into the host's bands. Such a search misses a lower form in about 4% of cases. r²SCAN relaxed that start, and moved each light atom (C#2 and Si#1) by ±0.02 Å along three axes. The other force constants began as the perfect supercell's in r²SCAN, with guessed springs for new bonds. Those that a local mode needs were then calculated, by further moves along it, until at least 95% of it lay along calculated moves. That analysis is by our own code. To compare methods, the screened hybrid HSE06 and the GGAs PBEsol and RPBE were each set to relax the defect in that cell, and to move it there along the highest of those modes, up to three (only the highest of a degenerate set), allowing for a small change in their shape. All keep that one lattice. Each method's own would change its values. There is no dispersion term, spin–orbit coupling, temperature or zero-point expansion of the lattice.", "lab_check": "For modes of heavier atoms, r²SCAN passed a check against 45 measured lines in semiconductors, with none in an oxide. It found no mode for one. Its harmonic values of the rest were 2.0% off on average and 9% at worst, and its changes between defects in one host were 8% off, with the right sign in 269 of the 270 that were over 3%. HSE06 was about 2% off, and PBEsol and RPBE 3 to 4% too low. Over both H and heavier atoms, 45 isotope shifts were 4.6% off. Most of the measured lines were read in abstracts, reviews and tables, and no mode in a gap of the host's bands was among them.", "known_error": "In 95 defects in oxides, nitrides and other crystals with wide gaps, a cell of about twice this size changed local modes by 0.5% on average and 2.6% at most, but for one that relaxed otherwise. A 2×2×2 k-mesh changed those of about 120 defects by 0.2% on average and 3% at most. Harder PAW files at 950 eV changed 115 defects' modes by 0.5% on average and 7% at most. Moving every atom changed three defects' by at most 0.2%. A mode near a band's edge can count as local in one cell and not in another, and one can be missed if it's weakly localised, above all in a gap, or if it lies mostly on a displaced neighbour. Under 1,000 cm⁻¹ HSE06's values, which come from its forces, are now and then rough. ", "definitions": "A local mode here lies outside the perfect crystal's phonon bands (over 1% above their top, or in a gap and 2.5% clear of them), and has at least 30% of its kinetic energy on the light atoms and their neighbours. The defect's other atoms may have modes of their own, which are given apart, and only where they were calculated and lie over 2% above the bands. The point group is that of the atoms within about 3 Å of the defect, to 0.05 Å. Modes that it makes degenerate are given as one, at their mean, since the cell's shape and its k-points can split them, and can lower the point group too. Wavenumbers are harmonic unless they're called anharmonic, and are for each element's commonest isotope. Whether a mode shows in infrared absorption or Raman scattering isn't calculated. A light atom's force constants and own wavenumbers are with every other atom held, along its three principal axes, and aren't lines of a spectrum. Its quartiles are those of the wavenumbers among which its kinetic energy along that axis is shared once all atoms move. Inside the host's bands these are rough, since they rest mostly on the perfect crystal's force constants, and are no sharp lines. A small v is a vacancy.", "structure_in_r²SCAN": {"shape": "One Si lies 0.83 Å from a 7-fold site of Hf, with 4 O at 1.66 to 1.85 Å, 1 C at 1.87 Å and 1 Zr at 2.93 Å. One C lies between the sites, with 2 O at 1.28 Å and 1 Si at 1.87 Å. A 4-fold site of O is empty, 2.58 Å from the Si and 2.17 Å from the C. Those two atoms are 1.87 Å apart. Of the host's other atoms, these have drawn together: Hf–O from 3.28 to 2.40 Å and Zr–O from 3.23 to 2.39 Å.", "point_group": "C1", "atoms_Å": {"Si#1": "0.000 0.000 0.000", "C#2": "-1.697 -0.260 -0.730", "O#3": "-1.865 -1.460 -1.143", "O#4": "-2.526 0.652 -1.073", "O#5": "0.998 -1.022 -0.837", "O#6": "0.607 1.192 1.010", "O#7": "-0.180 -1.018 1.411", "O#8": "0.262 1.215 -1.377", "Zr#9": "1.663 -0.144 2.414"}, "largest_force_left_eV/Å": 0.008}, "electrons_in_r²SCAN": {"net_spin_μB": 0, "least_gap_within_one_spin_at_the_k_point_eV": 3.83, "energies_of_other_net_spins_above_it_unrelaxed_eV": {"2 μB": 3.42}}, "top_of_the_host's_phonon_bands_in_r²SCAN": "784 cm⁻¹, from the force constants of a perfect cell of 144 sites. Those lack the long-range field of the longest longitudinal optical waves, which may lie higher, or in a gap. Without that field a gap among the optical bands can also close, and a mode in it then isn't listed.", "local_modes": [{"r²SCAN_wavenumber_cm⁻¹": 1428, "degeneracy": 1, "lies": "82% above the host's phonon bands", "motion": "C#2 moves to and fro between O#4 and Si#1, lengthening one distance as it shortens the other: an asymmetric stretch.", "shares_of_its_kinetic_energy": {"C#2": 0.63, "O#4": 0.27, "O#3": 0.07, "Si#1": 0.02}, "moves_for_a_longest_of_1": {"Si#1": "-0.11 -0.02 -0.04", "C#2": "0.86 -0.13 0.50", "O#3": "-0.10 -0.25 -0.12", "O#4": "-0.40 0.34 -0.19"}, "changes_of_bonds_with_those_moves": {"C#2–O#3": 0.44, "C#2–O#4": 1.34, "Si#1–C#2": -1.08, "Si#1–O#6": 0.11}, "isotopes_in_r²SCAN": [{"change": "¹³C in place of ¹²C at C#2", "wavenumber_cm⁻¹": 1393, "shift_cm⁻¹": -34.9}, {"change": "³⁰Si in place of ²⁸Si at Si#1", "wavenumber_cm⁻¹": 1427, "shift_cm⁻¹": -1.0}, {"change": "¹⁸O in place of ¹⁶O at O#4", "wavenumber_cm⁻¹": 1411, "shift_cm⁻¹": -16.8}], "by_method_cm⁻¹": {"r²SCAN": 1428, "HSE06": 1481, "PBEsol": 1409, "RPBE": 1405}, "methods'_range_as_%_of_their_mean": 5.3}, {"r²SCAN_wavenumber_cm⁻¹": 1397, "degeneracy": 1, "lies": "78% above the host's phonon bands", "motion": "It mainly stretches O#3–C#2.", "shares_of_its_kinetic_energy": {"C#2": 0.66, "O#3": 0.27, "O#4": 0.05}, "moves_for_a_longest_of_1": {"C#2": "-0.02 0.98 0.19", "O#3": "-0.10 -0.51 -0.19", "O#4": "0.14 -0.19 0.04"}, "changes_of_bonds_with_those_moves": {"C#2–O#3": 1.53, "C#2–O#4": -0.9, "Si#1–C#2": -0.22}, "isotopes_in_r²SCAN": [{"change": "¹³C in place of ¹²C at C#2", "wavenumber_cm⁻¹": 1360, "shift_cm⁻¹": -36.3}, {"change": "¹⁸O in place of ¹⁶O at O#3", "wavenumber_cm⁻¹": 1373, "shift_cm⁻¹": -23.4}], "by_method_cm⁻¹": {"r²SCAN": 1397, "HSE06": 1444, "PBEsol": 1380, "RPBE": 1383}, "methods'_range_as_%_of_their_mean": 4.6}, {"r²SCAN_wavenumber_cm⁻¹": 901, "degeneracy": 1, "lies": "15% above the host's phonon bands", "motion": "It mainly stretches O#5–Si#1.", "shares_of_its_kinetic_energy": {"O#5": 0.53, "Si#1": 0.33, "O#6": 0.07}, "moves_for_a_longest_of_1": {"Si#1": "-0.17 0.44 0.36", "C#2": "-0.04 -0.05 -0.04", "O#5": "0.60 -0.72 -0.34", "O#6": "-0.12 -0.27 -0.21", "O#7": "-0.01 -0.05 0.02", "O#8": "-0.02 0.09 -0.09"}, "changes_of_bonds_with_those_moves": {"Si#1–C#2": 0.11, "Si#1–O#5": 1.54, "Si#1–O#6": -0.82, "Si#1–O#8": 0.13, "Si#1–Zr#9": -0.19}, "isotopes_in_r²SCAN": [{"change": "³⁰Si in place of ²⁸Si at Si#1", "wavenumber_cm⁻¹": 891, "shift_cm⁻¹": -9.5}, {"change": "¹⁸O in place of ¹⁶O at O#5", "wavenumber_cm⁻¹": 868, "shift_cm⁻¹": -33.4}], "by_method_cm⁻¹": {"r²SCAN": 901, "HSE06": 909, "PBEsol": 873, "RPBE": 883}, "methods'_range_as_%_of_their_mean": 4.1}, {"r²SCAN_wavenumber_cm⁻¹": 879, "degeneracy": 1, "lies": "12% above the host's phonon bands", "shares_of_its_kinetic_energy": {"Si#1": 0.24, "O#4": 0.23, "O#3": 0.2, "O#6": 0.14, "C#2": 0.08, "O#5": 0.06, "O#7": 0.02}, "moves_for_a_longest_of_1": {"Si#1": "0.66 0.18 0.34", "C#2": "-0.64 -0.20 -0.21", "O#3": "0.23 -0.89 -0.14", "O#4": "-0.33 0.94 0.01", "O#5": "-0.36 0.35 0.14", "O#6": "-0.36 -0.55 -0.43", "O#7": "0.00 0.20 -0.22", "O#8": "-0.04 -0.12 0.10"}, "changes_of_bonds_with_those_moves": {"C#2–O#3": 0.5, "C#2–O#4": 0.56, "Si#1–C#2": 1.45, "Si#1–O#5": -0.62, "Si#1–O#6": -1.35, "Si#1–O#7": -0.4, "Si#1–O#8": -0.12, "Si#1–Zr#9": -0.65}, "isotopes_in_r²SCAN": [{"change": "¹³C in place of ¹²C at C#2", "wavenumber_cm⁻¹": 876, "shift_cm⁻¹": -2.9}, {"change": "³⁰Si in place of ²⁸Si at Si#1", "wavenumber_cm⁻¹": 872, "shift_cm⁻¹": -6.8}]}, {"r²SCAN_wavenumber_cm⁻¹": 813, "degeneracy": 1, "lies": "4% above the host's phonon bands, but so near them that the longest longitudinal optical waves, which the cell lacks, may reach it", "shares_of_its_kinetic_energy": {"O#6": 0.32, "O#4": 0.14, "O#3": 0.12, "O#7": 0.12, "C#2": 0.11, "O#5": 0.07, "Si#1": 0.04, "O#8": 0.03}, "moves_for_a_longest_of_1": {"Si#1": "-0.07 -0.17 -0.20", "C#2": "-0.60 -0.16 -0.26", "O#3": "0.27 -0.54 -0.05", "O#4": "-0.12 0.64 0.07", "O#5": "0.29 -0.35 -0.13", "O#6": "0.42 0.76 0.49", "O#7": "-0.16 -0.44 0.37", "O#8": "-0.01 0.23 -0.21"}, "changes_of_bonds_with_those_moves": {"C#2–O#3": 0.18, "C#2–O#4": 0.17, "Si#1–C#2": 0.5, "Si#1–O#5": 0.3, "Si#1–O#6": 1.25, "Si#1–O#7": 0.63, "Si#1–O#8": 0.28, "Si#1–Zr#9": 0.18}, "isotopes_in_r²SCAN": [{"change": "¹³C in place of ¹²C at C#2", "wavenumber_cm⁻¹": 809, "shift_cm⁻¹": -3.8}, {"change": "³⁰Si in place of ²⁸Si at Si#1", "wavenumber_cm⁻¹": 811, "shift_cm⁻¹": -1.2}, {"change": "¹⁸O in place of ¹⁶O at O#6", "wavenumber_cm⁻¹": 797, "shift_cm⁻¹": -15.9}]}], "light_atoms_in_r²SCAN": [{"atom": "C#2", "neighbours_Å": {"O#3": 1.279, "O#4": 1.28, "Si#1": 1.866}, "principal_axes": [{"axis": "0.84 -0.31 0.45", "force_constant_eV/Å²": 63.6, "own_wavenumber_cm⁻¹": 1201, "quartiles_cm⁻¹": [810, 1430, 1430]}, {"axis": "0.19 0.94 0.28", "force_constant_eV/Å²": 59.3, "own_wavenumber_cm⁻¹": 1160, "quartiles_cm⁻¹": [480, 1400, 1400]}, {"axis": "0.51 0.15 -0.85", "force_constant_eV/Å²": 15.8, "own_wavenumber_cm⁻¹": 598, "quartiles_cm⁻¹": [450, 650, 690]}]}, {"atom": "Si#1", "neighbours_Å": {"O#5": 1.656, "O#6": 1.676, "O#7": 1.749, "O#8": 1.855, "C#2": 1.866, "Zr#9": 2.935}, "principal_axes": [{"axis": "0.57 0.51 0.64", "force_constant_eV/Å²": 47.0, "own_wavenumber_cm⁻¹": 676, "quartiles_cm⁻¹": [440, 620, 880]}, {"axis": "0.80 -0.52 -0.30", "force_constant_eV/Å²": 40.0, "own_wavenumber_cm⁻¹": 624, "quartiles_cm⁻¹": [350, 530, 880]}, {"axis": "-0.18 -0.68 0.71", "force_constant_eV/Å²": 20.4, "own_wavenumber_cm⁻¹": 445, "quartiles_cm⁻¹": [320, 400, 520]}]}], "bonds_by_method_Å": {"mean from C#2 to O#3 and O#4": {"r²SCAN": 1.28, "HSE06": 1.272, "PBEsol": 1.284, "RPBE": 1.286}, "mean from Si#1 to O#5 and O#6": {"r²SCAN": 1.666, "HSE06": 1.663, "PBEsol": 1.678, "RPBE": 1.677}}, "host_crystal": {"primitive_cell_Å": ["0.0000 5.0511 0.0000", "-0.0077 0.0000 5.0781", "5.2654 0.0000 -0.0080"], "supercell_matrices": {"96 sites": [[0, 0, 2], [1, 2, 0], [-2, 0, 1]]}}, "run_times": ["r²SCAN relaxation, force constants and local modes, in VASP, in the small cell (96 atoms): 7,462 s on 16 vCPUs (AMD EPYC).", "HSE06 relaxation and displacements, in VASP, in the small cell (96 atoms): 11,128 s on 32 vCPUs (AMD EPYC).", "PBEsol relaxation and displacements, in VASP, in the small cell (96 atoms): 2,296 s on 16 vCPUs (AMD EPYC).", "RPBE relaxation and displacements, in VASP, in the small cell (96 atoms): 2,477 s on 16 vCPUs (AMD EPYC).", "r²SCAN single point at another spin, in VASP, in the small cell (96 atoms): 437 s on 16 vCPUs (AMD EPYC)."]}